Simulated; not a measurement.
{"series": "Competing phases: perovskite SrTiO₃ with 1 La for Sr in 8 formula units, made neutral, with its cations in a quasi-random order, stress-free", "what_changes": "what makes it neutral", "about": "These values are gathered from the members' own records, and the series may have further members that aren't given here. A pair of members is compared in the methods that have both. The methods disagree on it if two put it in opposite orders, each by more than any stated margin, and it's otherwise too close to tell if one is within that margin. Signs are counted likewise. A percentage is null where the mean size is within the margin. Agreement between methods doesn't show that they're right.", "quantities": [{"quantity": "its energy over the compounds into which it could split, in meV per formula unit", "methods_and_checks": ["DFT in VASP at 0 K, in small ordered cells, from structures that the learned potential PET-MAD proposed. Each functional has its own relaxations, but for HSE06, which is on the r²SCAN+rVV10 structures. For such cells it has no check against measurements. A doped cell is one arrangement in one shape of cell, either of which can decide the sign of a change."], "members": [{"member": "1 Al for Ti", "r²SCAN+rVV10": 25.2, "PBEsol": 18.9, "LDA": 16.4, "HSE06": 28.4}, {"member": "1 Ga for Ti", "r²SCAN+rVV10": 3.3, "PBEsol": 1.5, "LDA": -2.5, "HSE06": 7.4}, {"member": "1 Sc for Ti", "r²SCAN+rVV10": 25.8, "PBEsol": 23.4, "LDA": 26.1, "HSE06": 25.5}], "agreement": {"margin": 1.5, "all methods": {"on_each_member's_sign": {"agree": 2, "disagree": 1}, "on_each_pair's_order": {"agree": 2, "disagree": 1}}, "PBEsol against r²SCAN+rVV10": {"on_each_member's_sign": {"agree": 2, "disagree": 0, "too_close_to_tell": 1}, "on_each_pair's_order": {"agree": 2, "disagree": 0, "too_close_to_tell": 1}, "mean_difference": -3.5, "mean_absolute_difference_as_percent_of_the_mean_size": 19.3, "mean_absolute_difference_in_changes_between_members_as_percent_of_their_mean_size": 20.0}, "LDA against r²SCAN+rVV10": {"on_each_member's_sign": {"agree": 2, "disagree": 1}, "on_each_pair's_order": {"agree": 2, "disagree": 0, "too_close_to_tell": 1}, "mean_difference": -4.77, "mean_absolute_difference_as_percent_of_the_mean_size": 27.4, "mean_absolute_difference_in_changes_between_members_as_percent_of_their_mean_size": 40.4}, "HSE06 against r²SCAN+rVV10": {"on_each_member's_sign": {"agree": 3, "disagree": 0}, "on_each_pair's_order": {"agree": 2, "disagree": 0, "too_close_to_tell": 1}, "mean_difference": 2.33, "mean_absolute_difference_as_percent_of_the_mean_size": 14.0, "mean_absolute_difference_in_changes_between_members_as_percent_of_their_mean_size": 19.6}}}]}